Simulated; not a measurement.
{"film": "amorphous InGaZnO₄ of low density (5.24 g/cm³)", "defect": "one added O", "series": "Added O atoms in amorphous InGaZnO₄ of low density (5.24 g/cm³), from site to site", "method": "Plane-wave PAW DFT in our DFT code, at the one k-point (¼, ¼, ¼) and at the film's own fixed lattice. r²SCAN found the structures, with the middle of a smooth cutoff at 330 eV in the searches and then at 540 eV. HSE06, DD-PBE0 and HISS are single points at those structures, at 510 eV. DD-PBE0 has 1/ε∞ = 0.307 of exact exchange, by the film's calculated ε∞, and HISS is a double range-separated hybrid. An even number of electrons was relaxed without spin, and then tested for a lower magnetic state in r²SCAN, but in the hybrids only at a peroxide's saddles with a narrow gap. \"HSE06, relaxed\" is no single point, but has each structure converged again in HSE06. At each charge DFT relaxed starting structures about the site. Where a first round of those gave a form of the wanted sort, with an even number of electrons, a learned potential proposed more. The lowest form of that sort was taken, which needn't be the lowest in the cell. Where hops were searched, it then settled, step by step, into any lower minimum that it reaches with its charge kept, either over less than 0.2 eV or, if that minimum is no hop away, by a way no higher than its lowest hop. The film wasn't annealed about it. At −2 the added O is an oxide ion like the rest, and is taken to be the one that is left over when all O are matched to the perfect film's sites by the least movement. At 0 two O are bonded, as a peroxide. The first starts lay within about 3.5 Å of the chosen O, and were followed wherever they relaxed to. The charge −1, which has one hole within 4.2 Å of the added O, was searched from their forms. A single hole counts as trapped if two atoms have at least 0.45 of its spin in r²SCAN, by Hirshfeld's moments. r²SCAN tends to spread a hole, and to distort the film too little about it. It may find none where a hybrid would, and the hybrids' single points may bind one too weakly. That, or a missed form, would make the correlation energy U too low. So a hole was also relaxed in HSE06 directly, with the metals pushed back from one O near the defect, and the spin set there. It began from r²SCAN's lowest minimum, or from the form with no hole, and r²SCAN's starts may include its result. In \"HSE06, relaxed\", levels and comparisons between sites take the lower of the two forms, unless that hole went over 4.2 Å away. Where it's over 0.1 eV the lower, those comparisons leave out the other methods' values that involve this charge, as a film's means always do. They leave out those values in every method where HSE06's hole didn't stay at the defect, and r²SCAN's lies over 0.2 eV above one that spread or went elsewhere. A hop moves the defect by over 1.5 Å, or changes which anions are bonded to each other. It keeps its charge all the way, and in r²SCAN has a barrier back of at least 0.15 eV. Ways on which the charge leaves for a band weren't aimed at, and don't count. An oxide ion often moves by pushing on the next, so any O within 3 Å of it may make that move. But where the spare's own place moves no more than 1.5 Å, it's called a rearrangement, and isn't ranked among the ion's hops. A peroxide's paths were searched without spin, so a lower one on which its two holes part would be missed. A hop's barrier is r²SCAN's highest saddle over the start, with no zero-point energy or correction for images. Where it has several, those within 0.1 eV of that one were tested too, and some lower ones, as where its prefactor is large. So was every saddle at which a peroxide's bond is over 1.6 Å long, or shared with a third O, as the hybrids raise those. Its rate adds the waiting time over any of them that lengthens the wait by a quarter or more in some method. An untested one may still be the slowest. A rate is along that one way, and counts no time in any minimum but the start. A hop's end may fall further. A single hop may be undone, so these aren't the activation energies of diffusion. Climbing-image nudged elastic bands (NEBs) ran towards the likeliest neighbouring minima. A saddle was sought at each hump, and any that converged was relaxed down both sides, until saddles, or NEBs with no hump, joined the two ends, or a few rounds had run. The lowest hops found are given, with each sort of end in turn. Rates are from harmonic transition-state theory with quantum modes and no thermal expansion, times Skodje and Truhlar's tunnelling factor for a parabolic barrier. A prefactor is one saddle's rate divided by exp(−barrier/kT), so it includes the zero-point energy, which the barrier leaves out. Every method's rate has r²SCAN's prefactor, in which any other mode within 15 cm⁻¹ of zero counts as 15. The modes are the whole cell's, at the lower cutoff. Structures and charges are r²SCAN's. A way that was still unjoined after a few rounds of NEBs was dropped, unless those put it under every joined hop, in which case more were run. In, Ga and Zn count as bonded to O, F or N within 2.65, 2.35 and 2.5 Å, and to Cl within 0.35 more. Two anions are bonded within 2.1 Å, or 2.3 with Cl. A metal's count of O leaves out an added O₂. Its bond to O is broken or made if it passes that length by 0.15 Å on both sides.", "film's_making": "The film is modelled by 8 cubic, periodic and stoichiometric cells of 168 atoms, with no surface and no hydrogen of their own. A learned potential cooled each from a melt, at 10 K/ps from 1,900 to 700 K, in a swollen box that it then released, which left it less dense, with wider voids. r²SCAN relaxed the cells to zero pressure, though a cube keeps a shear stress of about 1 GPa, and aged them: it put a vacancy (neutral, and +2) or a proton at each O, or a hydride beside each metal atom, relaxed, undid that and relaxed again, and kept any form that was over 0.04 eV lower with no O–O or metal–metal bond. A wider search can still find lower ones. A sputtered or ALD film isn't made so, and its structure may differ.", "known_errors": "At 14 sites of seven such defects in two compositions, r²SCAN's search was repeated with about twice the starts and paths. Two, of F and Cl in an O's place, found lower starts and hadn't ended. Of the others' 14 lowest barriers, eight stayed within 0.05 eV, and six fell, by 3 to 23%, so a lower hop is often missed. Converged again in cells four times as large, in r²SCAN at the lower cutoff, 13 barriers moved by 0.06 eV (root mean square; 4% of their mean), and one of them by about 20%. Another, which moves 26 atoms, didn't converge there. At the same structures, 94 r²SCAN barriers, none of them O₂'s, differed in VASP by 0.05 eV (root mean square; 4% of their mean), and the oxide ion's by 9%. Against the RPA at the same structures, 131 barriers of F, Cl, N₂ and the oxide ion differed by 8% in r²SCAN, 4% in HSE06, 5% in DD-PBE0 and 14% in HISS (root mean squares, over their mean of 1.3 eV). But 31 of a peroxide were on average 5% under the RPA's in r²SCAN, and 28% over it in HSE06, 33% in DD-PBE0 and 55% in HISS. These defects' prefactors weren't tested, and nor was the harmonic approximation.", "lab_check": "We know of no measured barrier or rate that is surely this defect's, so these values are unchecked.", "cell": {"atoms": "In24 Ga24 Zn24 O96", "side_Å": 13.49, "film's_density_g/cm³": 5.24}, "site": "cell 6, site 94, an O that was chosen at random, apart from its cell's others", "charges": [{"charge": "−2", "start": {"it_is": "an oxide ion", "its_anions": [{"atom": "O", "its_metals_(and_how_many_O_each_has)": "Ga at 1.80 Å (4 O), Ga at 2.00 Å (5 O), Zn at 2.03 Å (5 O)", "Bader_charge_e": -1.33}]}, "other_charges'_lowest_forms,_with_electrons_at_the_conduction_edge": {"0": {"away_Å": 4.8, "over_this_start,_with_that_move_but_no_barrier_eV": {"r²SCAN": 2.44, "HSE06": 2.68, "DD-PBE0": 3.71, "HISS": 3.41, "HSE06, relaxed": 2.77}}, "−1": {"away_Å": 0.1, "over_this_start,_with_that_move_but_no_barrier_eV": {"r²SCAN": 1.33, "HSE06": 1.84, "DD-PBE0": 2.45, "HISS": 2.44, "HSE06, relaxed": 1.84}}}, "search": "22 relaxations at neighbouring places, 18 NEBs and 22 saddles, some of which may be the same", "hops": [{"hop": "the spare oxide ion moves on", "the_spare's_place_moves,_whichever_O_takes_it,_by_Å": 4.56, "saddles_on_the_way": 1, "film's_change": {"furthest_move": "O by 2.34 Å", "move_over_0.5_Å": "6 O and 1 Ga", "bonds_broken": "2 Ga–O and 2 Zn–O", "bonds_made": "2 In–O and 1 Ga–O"}, "saddle": {"its_unstable_mode_moves_most": "O", "moving_O's_metals": "Ga at 1.79 Å (4 O), Zn at 1.89 Å (4 O), Ga at 2.09 Å (5 O)", "atoms_within_3.5_Å_of_the_moving_O_xyz": "O 0.00 0.00 0.00; Ga -0.94 -1.10 -1.05; Zn 0.88 0.11 1.67; Ga -1.59 1.35 0.15; O -2.50 -0.36 -0.35; O -0.35 2.49 0.89; O 2.37 1.17 0.85; Ga 1.28 2.56 0.14; O -0.56 -0.45 -2.78; O -1.82 2.03 -1.55; O 1.53 -1.66 2.22; O 2.55 -0.12 -1.96; O -1.16 -2.91 -1.18; Ga 3.35 0.10 -0.29; In 1.12 0.95 -3.05; O -0.27 0.26 3.40; O 1.09 2.76 -1.76", "imaginary_wavenumber_cm⁻¹": 58}, "end": {"it_is": "an oxide ion", "its_anions": [{"atom": "O", "its_metals_(and_how_many_O_each_has)": "Ga at 1.88 Å (5 O), Ga at 1.90 Å (4 O), In at 2.36 Å (6 O)", "Bader_charge_e": -1.31}]}, "end_over_the_start_eV": {"r²SCAN": 0.99, "HSE06": 0.96, "DD-PBE0": 0.96, "HISS": 0.97, "HSE06, relaxed": 0.96}, "barrier_eV": {"r²SCAN": 1.23, "HSE06": 1.17, "DD-PBE0": 1.17, "HISS": 1.17, "HSE06, relaxed": 1.19}, "barrier's_range_across_methods": {"eV": 0.06, "percent_of_their_mean": 5}, "repeats": [{"method": "Exact exchange with RPA correlation in our DFT code, on r²SCAN's orbitals, with a screening cutoff of 200 eV and at the same k-point and structures. The program warns of so coarse a mesh, but in one InGaZnO₄ cell a 2×2×2 one moved a level and two barriers of vacancies or H by under 0.01 eV (about 1% of a barrier).", "barrier_eV": 1.27}], "zero-point_change_eV": 0.01, "rates": {"100 °C": {"prefactor_THz": 2.0, "log10_of_the_rate_per_second": {"r²SCAN": -4.3, "HSE06": -3.5, "DD-PBE0": -3.5, "HISS": -3.6, "HSE06, relaxed": -3.8}, "range_in_decades": 0.8}, "250 °C": {"prefactor_THz": 2.2, "log10_of_the_rate_per_second": {"r²SCAN": 0.5, "HSE06": 1.1, "DD-PBE0": 1.1, "HISS": 1.0, "HSE06, relaxed": 0.9}, "range_in_decades": 0.6}, "400 °C": {"prefactor_THz": 2.3, "log10_of_the_rate_per_second": {"r²SCAN": 3.2, "HSE06": 3.6, "DD-PBE0": 3.6, "HISS": 3.6, "HSE06, relaxed": 3.5}, "range_in_decades": 0.4}}}, {"hop": "the spare oxide ion moves on", "the_spare's_place_moves,_whichever_O_takes_it,_by_Å": 3.02, "saddles_on_the_way": 3, "film's_change": {"furthest_move": "O by 2.16 Å", "move_over_0.5_Å": "7 O, 2 Ga and 2 Zn", "bonds_broken": "4 Ga–O and 3 Zn–O", "bonds_made": "2 In–O, 2 Ga–O and 3 Zn–O"}, "saddle": {"its_unstable_mode_moves_most": "O", "moving_O's_metals": "Ga at 1.88 Å (5 O), Ga at 1.97 Å (5 O), Zn at 2.26 Å (5 O)", "atoms_within_3.5_Å_of_the_moving_O_xyz": "O 0.00 0.00 0.00; Ga -1.78 0.38 0.46; Ga 0.42 -0.06 -1.92; Zn 2.00 0.91 0.52; O 1.48 1.41 -1.42; O -2.21 -1.34 -0.48; Ga 0.05 2.58 -0.74; In -0.47 -2.68 -0.27; O -1.56 2.26 0.13; O 0.54 -1.92 -2.03; Zn 1.25 -1.23 2.34; O -0.29 -2.38 1.80; O -1.80 0.43 2.37; O 1.32 1.39 2.43; O 2.77 -0.80 1.15; O -1.31 0.13 -2.86; Ga -0.29 1.07 3.31", "imaginary_wavenumber_cm⁻¹": 71}, "end": {"it_is": "an oxide ion", "its_anions": [{"atom": "O", "its_metals_(and_how_many_O_each_has)": "Ga at 1.85 Å (4 O), Zn at 1.94 Å (5 O), Zn at 2.07 Å (5 O), In at 2.43 Å (6 O)", "Bader_charge_e": -1.3}]}, "end_over_the_start_eV": {"r²SCAN": 1.59, "HSE06": 1.62, "DD-PBE0": 1.67, "HISS": 1.71}, "barrier_eV": {"r²SCAN": 1.77, "HSE06": 1.84, "DD-PBE0": 1.94, "HISS": 2.11, "HSE06, relaxed": 1.86}, "barrier's_range_across_methods": {"eV": 0.34, "percent_of_their_mean": 18}, "zero-point_change_eV": -0.04, "other_saddles_that_slow_it": [{"over_r²SCAN's_highest_eV": {"r²SCAN": -0.06, "HSE06": -0.05, "DD-PBE0": -0.07, "HISS": -0.12}, "imaginary_wavenumber_cm⁻¹": 46, "zero-point_change_eV": -0.04, "prefactor_THz": {"100 °C": 46.0, "250 °C": 41.0, "400 °C": 39.0}}, {"over_r²SCAN's_highest_eV": {"r²SCAN": -0.06, "HSE06": -0.06, "DD-PBE0": -0.07, "HISS": -0.09}, "imaginary_wavenumber_cm⁻¹": 100, "zero-point_change_eV": -0.04, "prefactor_THz": {"100 °C": 33.0, "250 °C": 29.0, "400 °C": 27.0}}], "rates": {"100 °C": {"prefactor_THz": 60.0, "log10_of_the_rate_per_second": {"r²SCAN": -10.3, "HSE06": -11.2, "DD-PBE0": -12.5, "HISS": -14.7, "HSE06, relaxed": -11.5}, "range_in_decades": 4.4}, "250 °C": {"prefactor_THz": 52.0, "log10_of_the_rate_per_second": {"r²SCAN": -3.6, "HSE06": -4.3, "DD-PBE0": -5.2, "HISS": -6.7, "HSE06, relaxed": -4.5}, "range_in_decades": 3.1}, "400 °C": {"prefactor_THz": 49.0, "log10_of_the_rate_per_second": {"r²SCAN": 0.1, "HSE06": -0.4, "DD-PBE0": -1.1, "HISS": -2.3, "HSE06, relaxed": -0.6}, "range_in_decades": 2.4}}, "notes": ["At the end, relaxing in HSE06 led to another structure, with a move of 0.6 Å, so that has no value.", "Its rates count the other saddles given too, while the barrier and the prefactor beside them are those of r²SCAN's highest alone. A height over it is from single points at both saddles, as the search left them, with spin tested only at a narrow gap. Relaxed HSE06 takes HSE06's."]}], "barriers_of_the_other_hops_that_were_found,_in_r²SCAN_at_the_lower_cutoff_eV": [1.95, 1.99, 2.47]}, {"charge": "0", "start": {"it_is": "a peroxide ion", "bonds": ["O–O at 1.478 Å"], "its_anions": [{"atom": "O", "its_metals_(and_how_many_O_each_has)": "In at 2.18 Å (5 O), In at 2.21 Å (5 O)", "Bader_charge_e": -0.71}, {"atom": "O", "its_metals_(and_how_many_O_each_has)": "Ga at 1.96 Å (4 O), In at 2.22 Å (6 O)", "Bader_charge_e": -0.71}]}, "other_charges'_lowest_forms,_with_electrons_at_the_conduction_edge": {"−1": {"away_Å": 4.8, "over_this_start,_with_that_move_but_no_barrier_eV": {"r²SCAN": -1.11, "HSE06": -0.84, "DD-PBE0": -1.26, "HISS": -0.98, "HSE06, relaxed": -0.92}}, "−2": {"away_Å": 4.8, "over_this_start,_with_that_move_but_no_barrier_eV": {"r²SCAN": -2.44, "HSE06": -2.68, "DD-PBE0": -3.71, "HISS": -3.41, "HSE06, relaxed": -2.77}}}, "search": "36 relaxations at neighbouring places, 13 NEBs and 20 saddles, some of which may be the same", "hops": [{"hop": "the O–O bond passes to another pair of O", "saddles_on_the_way": 2, "film's_change": {"furthest_move": "O by 2.03 Å", "move_over_0.5_Å": "4 O and 1 In", "bonds_broken": "3 In–O, 1 Ga–O and 1 Zn–O", "bonds_made": "1 In–O, 1 Ga–O and 1 Zn–O"}, "saddle": {"its_unstable_mode_moves_most": "O", "bonds": ["O–O at 1.918 Å", "O–O at 1.906 Å"], "its_anions": [{"atom": "O", "its_metals_(and_how_many_O_each_has)": "In at 2.14 Å (5 O), In at 2.41 Å (6 O)", "Bader_charge_e": -0.66}, {"atom": "O", "its_metals_(and_how_many_O_each_has)": "Zn at 1.97 Å (4 O), In at 2.13 Å (5 O), In at 2.19 Å (5 O)", "Bader_charge_e": -1.04}, {"atom": "O", "its_metals_(and_how_many_O_each_has)": "Ga at 1.90 Å (4 O), In at 2.16 Å (6 O), In at 2.20 Å (5 O)", "Bader_charge_e": -1.08}], "moving_O's_metals": "In at 2.14 Å (5 O), In at 2.41 Å (6 O)", "atoms_within_3.5_Å_of_the_moving_O_xyz": "O 0.00 0.00 0.00; O 1.80 -0.62 0.07; O -1.84 0.47 -0.30; In -1.37 -1.65 -0.05; In 1.82 1.31 -0.88; In -1.32 2.51 0.04; O 0.38 2.82 -1.08; O -0.06 -3.21 0.05; Zn -2.31 0.54 2.27; O -2.21 -1.59 1.85; O -1.81 -1.74 -2.13; Zn -2.49 0.29 -2.15; O 1.61 0.70 -2.83; In 1.90 -2.79 -0.31; O -1.40 2.30 2.08", "imaginary_wavenumber_cm⁻¹": 285}, "end": {"it_is": "a peroxide ion", "bonds": ["O–O at 1.512 Å"], "its_anions": [{"atom": "O", "its_metals_(and_how_many_O_each_has)": "Zn at 1.99 Å (4 O), In at 2.15 Å (5 O), In at 2.50 Å (5 O)", "Bader_charge_e": -0.77}, {"atom": "O", "its_metals_(and_how_many_O_each_has)": "In at 2.17 Å (5 O), In at 2.37 Å (5 O)", "Bader_charge_e": -0.69}]}, "end_over_the_start_eV": {"r²SCAN": 0.73, "HSE06": 0.86, "DD-PBE0": 0.88, "HISS": 0.91, "HSE06, relaxed": 0.83}, "barrier_eV": {"r²SCAN": 1.15, "HSE06": 1.59, "DD-PBE0": 1.72, "HISS": 1.92, "HSE06, relaxed": 1.59}, "barrier's_range_across_methods": {"eV": 0.77, "percent_of_their_mean": 48}, "repeats": [{"method": "Exact exchange with RPA correlation in our DFT code, on r²SCAN's orbitals, with a screening cutoff of 200 eV and at the same k-point and structures. The program warns of so coarse a mesh, but in one InGaZnO₄ cell a 2×2×2 one moved a level and two barriers of vacancies or H by under 0.01 eV (about 1% of a barrier).", "barrier_eV": 1.28}], "zero-point_change_eV": -0.06, "rates": {"100 °C": {"prefactor_THz": 59.0, "log10_of_the_rate_per_second": {"r²SCAN": -1.8, "HSE06": -7.7, "DD-PBE0": -9.4, "HISS": -12.2, "HSE06, relaxed": -7.7}, "range_in_decades": 10.4}, "250 °C": {"prefactor_THz": 46.0, "log10_of_the_rate_per_second": {"r²SCAN": 2.6, "HSE06": -1.7, "DD-PBE0": -2.9, "HISS": -4.8, "HSE06, relaxed": -1.6}, "range_in_decades": 7.4}, "400 °C": {"prefactor_THz": 41.0, "log10_of_the_rate_per_second": {"r²SCAN": 5.0, "HSE06": 1.7, "DD-PBE0": 0.7, "HISS": -0.8, "HSE06, relaxed": 1.7}, "range_in_decades": 5.7}}}], "barriers_of_the_other_hops_that_were_found,_in_r²SCAN_at_the_lower_cutoff_eV": [1.21, 1.39, 1.47, 1.48, 1.5, 2.43], "notes": ["In r²SCAN, HSE06, DD-PBE0, HISS and relaxed HSE06, another charge's lowest form lies under the top of every hop that was found, so it may sooner change its charge in a film that has free electrons. Doing so in place may take more."]}], "note_on_the_runs": "A run of rough relaxations has up to four, with the time of all and the steps of the longest.", "run_times": ["rough r²SCAN relaxations of a search, in our DFT code, 15 runs (169 atoms): 299 to 3,425 s each on 4 vCPUs (AMD EPYC, Intel Xeon).", "rough r²SCAN bands, with their saddles and descents, in our DFT code, 31 runs (169 atoms): 636 to 5,645 s each on 4 vCPUs (AMD EPYC, Intel Xeon).", "r²SCAN saddle search and single point, in our DFT code, 3 runs (169 atoms): 242 to 759 s each on 8 vCPUs (AMD EPYC, Intel Xeon).", "single points in HSE06, DD-PBE0, HISS, with the search for lower states, in our DFT code, 6 runs (169 atoms): 40 to 64 s each on one H100.", "HSE06 saddle search and single point, in our DFT code, 3 runs (169 atoms): 34 to 49 s each on one H100.", "r²SCAN relaxation and single point, in our DFT code, 3 runs (169 atoms): 228 to 913 s each on 8 vCPUs (Intel Xeon).", "HSE06 relaxation and single point, in our DFT code, 3 runs (169 atoms): 26 to 49 s each on one H100.", "the whole cell's rough r²SCAN force constants, by finite differences, in our DFT code, 7 runs (169 atoms): 197 to 247 s each on one H100.", "single point with r²SCAN, then the RPA, in our DFT code, 4 runs (169 atoms): 345 to 354 s each on one H100.", "single points in r²SCAN, HSE06, DD-PBE0, HISS, with the search for lower states, in our DFT code, 3 runs (169 atoms): 44 to 75 s each on one H100."]}